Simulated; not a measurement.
{"subject": "Diffusion of the Al interstitial along the Σ5 (310)[001] symmetric tilt boundary of RhAl (CsCl type)", "series": ["Interstitials diffusing along the Σ5 (310)[001] symmetric tilt boundary of RhAl (CsCl type), in which the moving element changes", "Diffusion of the Al interstitial along grain boundaries of RhAl (CsCl type), in which the boundary changes"], "method": "Plane-wave PAW r²SCAN, at a cutoff of 450 eV, with no spin–orbit coupling, zero-point energy, tunnelling or entropy. The periodic cell has 156 sites and one defect, 8.9 Å from its images. Its size is fixed, as are the atoms at its second boundary, 12.7 Å away. The perfect crystal's cell has 128 sites, and meshes that are about as dense. The perfect crystal's lowest form was also relaxed in r²SCAN in a cell of 432 sites. That changes its lowest energy by -0.38 eV in r²SCAN, and the segregation energies count from there. PBEsol and RPBE take r²SCAN's change. The perfect crystal's barriers are still the smaller cell's. A learned potential proposed the defect's forms and the hops between them, some of several atoms at once, within about 4.5 Å of the boundary. An optimiser of ours then relaxed on r²SCAN's forces the forms that might be lowest, and the forms and saddles of the lowest routes, aiming at 0.03 eV/Å, on 5 k-points and with a Gaussian smearing of 0.25 eV. Those runs had no spin. Hops in which atoms pass from site to site in a ring round the cell, or that take an antisite about half its width from the rest of the defect, were left out. Each relaxed hop was traced from end to end, in steps that move no atom by more than about 1 Å, so a short one may have no points but its ends and its top. No frequencies were calculated. Each energy is a single point on 27 k-points, with a search for lower electronic states, extrapolated from a smearing of 0.15 eV. There the program solves a few k-points and interpolates to the rest, and the search's trials take a coarser mesh. The other methods are such single points on r²SCAN's deciding structures, on 27 k-points, scaled to their own volume of RhAl: PBEsol (360 eV, lengths × 0.9977) and RPBE (360 eV, lengths × 1.0142). Lengths, charges and moments are r²SCAN's. A route is a chain of hops that carries the defect on without end, at least partly along the named direction, and its migration barrier is its highest point over that defect's lowest form. Forms with Al on the other element's site, beside an extra atom of that, were sought too, and a barrier counts from one if it's lowest. Hops to them weren't sought systematically, though any that turned up count, and that atom wasn't followed away. The clean boundary has the crystal's composition, and a strongly bound defect may mean that a real one doesn't. Each migration barrier counts from the lowest state in its own cell, so where the boundary binds the mover it can have a higher one than the crystal and still carry more.", "known_errors": "In random cases without a gap, a second search, twice as hard and on another potential, changed the easiest direction's value by 0.03 eV on average (2% of the mean value), and by over 0.1 eV in 4 of 32, and the other direction's by 0.02 eV on average (1% of the mean value), and by over 0.1 eV in 3 of 32. In tests, mostly of metals' grain boundaries, a new search in a cell of about twice the area changed the easiest direction's value by 0.15 eV on average (8% of the mean value), and by over 0.1 eV in 7 of 12, and the other direction's by 0.13 eV on average (6% of the mean value), and by over 0.1 eV in 3 of 11. One ordered boundary or interface at 0 K isn't a real one, which is more disordered and has many routes. ", "lab_check": "Too few measurements could be compared to pass or fail our migration barriers in conducting compounds. The mean error of r²SCAN was 1.56 eV for 3 loosely measured activation energies of guests in films of TiN (205% of their size, with all of ours too high). Such measurements disagree widely, and a film may have open gaps between its grains.", "clean_boundary": {"method": "r²SCAN", "crystal": "CsCl type", "sigma": 5, "disorientation_deg": 36.87, "energy_J_m2": 1.503, "excess_volume_A": 0.47, "work_of_separation_J_m2": 3.5, "roomiest_hole_radius_A": 2.24, "roomiest_hole_radius_in_the_bulk_A": 1.67, "repeat_in_coincidence_cells": 1, "found_by": "A search of 1,000 trials on interatomic potentials, ranked by the learned PET-MAD, varied the grains' slide, the boundary's number of atoms and its repeat, at the crystal's composition. r²SCAN relaxed the lowest candidates, and this is the lowest of those that ended soundly, or the simplest that ties with it."}, "doubts": ["Some of these results are doubtful; see the notes after them."], "in_the_perfect_crystal": [{"defect": "the Al interstitial", "searched": {"PET-MAD": {"starts": 99, "forms": 3, "paths": 183}, "r²SCAN": {"forms": 2, "paths": 9, "further_tops_looked_at": 12}}, "forms": [{"form": "A", "atoms_between_sites": ["Al", "Al"], "Al_atom_farthest_off_a_site": {"neighbours_A": {"Rh": [2.2, 2.2, 2.67, 2.68, 2.68, 2.68], "Al": [2.2, 2.48, 2.48]}, "next_atom_beyond_those_A": 3.06, "Voronoi_volume_A3": 11.5, "from_the_nearest_Al_site_A": 1.1}, "host_atoms_well_off_their_sites": 2, "over_the_lowest_form_eV": {"r²SCAN": 0.0}}, {"form": "B", "atoms_between_sites": ["Al", "Rh"], "Al_atom_farthest_off_a_site": {"neighbours_A": {"Rh": [2.1, 2.37, 2.38], "Al": [2.31, 2.31]}, "next_atom_beyond_those_A": 2.74, "Voronoi_volume_A3": 11.7, "from_the_nearest_Al_site_A": 1.82, "Bader_charge_e": 1.65}, "host_atoms_well_off_their_sites": 2, "over_the_lowest_form_eV": {"r²SCAN": 0.0}}], "main_hops": [{"hop": 1, "between_forms": ["B", "A"], "atoms_that_move_A": [["Al", 1.03]], "Al_at_the_top": {"neighbours_A": {"Rh": [2.11, 2.28, 2.48], "Al": [2.21, 2.41, 2.55]}, "next_atom_beyond_those_A": 2.71, "Voronoi_volume_A3": 11.6}, "top_over_its_two_ends_eV": {"r²SCAN": [0.19, 0.19]}, "top_over_the_lowest_form_eV": {"r²SCAN": 0.19}}], "lowest_route_in_any_direction": {"hops_in_a_repeat": 4, "repeat_A": 4.21, "highest_hop": 1, "migration_barrier_eV": {"r²SCAN": 0.19, "PBEsol": 0.19, "RPBE": 0.18}}}], "at_the_boundary": [{"defect": "the Al interstitial", "searched": {"PET-MAD": {"starts": 244, "forms": 13, "paths": 65}, "r²SCAN": {"forms": 7, "paths": 3}}, "forms": [{"form": "A", "atoms_between_sites": ["Al"], "Al_atom_farthest_off_a_site": {"height_A": 0.0, "neighbours_A": {"Rh": [2.36, 2.36, 2.36, 2.36, 2.49, 2.49], "Al": [2.46, 2.46, 2.95]}, "next_atom_beyond_those_A": 3.68, "Voronoi_volume_A3": 11.7, "from_the_nearest_Al_site_A": 2.09}, "host_atoms_well_off_their_sites": 1, "over_the_lowest_form_eV": {"r²SCAN": 0.0}}, {"form": "B", "antisites": ["Al on Rh"], "atoms_between_sites": ["Rh"], "Al_atom_farthest_off_a_site": {"height_A": 2.27, "neighbours_A": {"Rh": [2.29, 2.59, 2.72, 2.9, 2.9, 3.11], "Al": [2.58, 2.58, 2.67, 2.67, 3.01, 3.02, 3.07, 3.08]}, "next_atom_beyond_those_A": 4.01, "Voronoi_volume_A3": 14.0, "from_the_nearest_Al_site_A": 2.39}, "host_atoms_well_off_their_sites": 2, "over_the_lowest_form_eV": {"r²SCAN": 1.53}}, {"form": "C", "atoms_between_sites": ["Al"], "Al_atom_farthest_off_a_site": {"height_A": 0.0, "neighbours_A": {"Rh": [2.33, 2.33, 2.63], "Al": [2.48, 2.48, 2.48, 2.48, 2.6, 2.6]}, "next_atom_beyond_those_A": 3.68, "Voronoi_volume_A3": 12.2, "from_the_nearest_Al_site_A": 2.24}, "host_atoms_well_off_their_sites": 1, "over_the_lowest_form_eV": {"r²SCAN": 1.99}}, {"form": "D", "atoms_between_sites": ["Al", "Al", "Rh"], "Al_atom_farthest_off_a_site": {"height_A": 0.14, "neighbours_A": {"Rh": [2.39, 2.39, 2.43, 2.46, 2.47, 2.49], "Al": [2.45, 2.54]}, "next_atom_beyond_those_A": 2.98, "Voronoi_volume_A3": 12.2, "from_the_nearest_Al_site_A": 1.9}, "host_atoms_well_off_their_sites": 3, "over_the_lowest_form_eV": {"r²SCAN": 2.14}}, {"form": "E", "antisites": ["Al on Rh"], "atoms_between_sites": ["Rh", "Rh"], "Al_atom_farthest_off_a_site": {"height_A": 2.4, "neighbours_A": {"Rh": [2.27, 2.55, 2.6, 2.69], "Al": [2.54, 2.55, 2.65, 2.68, 2.82, 2.97]}, "next_atom_beyond_those_A": 3.14, "Voronoi_volume_A3": 13.9, "from_the_nearest_Al_site_A": 2.26}, "host_atoms_well_off_their_sites": 3, "over_the_lowest_form_eV": {"r²SCAN": 2.41}}, {"form": "F", "antisites": ["Al on Rh"], "atoms_between_sites": ["Rh"], "Al_atom_farthest_off_a_site": {"height_A": 1.1, "neighbours_A": {"Rh": [2.29, 2.47, 2.49, 2.59], "Al": [2.53, 2.59, 2.67, 2.81, 2.83]}, "next_atom_beyond_those_A": 3.18, "Voronoi_volume_A3": 13.9, "from_the_nearest_Al_site_A": 2.23}, "host_atoms_well_off_their_sites": 2, "over_the_lowest_form_eV": {"r²SCAN": 2.84}}, {"form": "G", "antisites": ["Al on Rh", "Rh on Al"], "atoms_between_sites": ["Al"], "Al_atom_farthest_off_a_site": {"height_A": 3.2, "neighbours_A": {"Rh": [2.35, 2.68, 2.75, 2.81, 3.06], "Al": [2.55, 2.58, 2.6, 2.63, 2.66, 2.68, 2.74]}, "next_atom_beyond_those_A": 3.28, "Voronoi_volume_A3": 13.2, "from_the_nearest_Al_site_A": 2.41}, "host_atoms_well_off_their_sites": 3, "over_the_lowest_form_eV": {"r²SCAN": 2.88}}], "main_hops": [{"hop": 1, "between_forms": ["A", "A"], "atoms_that_move_A": [["Al", 2.98]], "Al_at_the_top": {"height_A": 0.0, "neighbours_A": {"Rh": [2.25, 2.29, 2.29], "Al": [2.64, 2.64, 2.64, 2.64]}, "next_atom_beyond_those_A": 3.2, "Voronoi_volume_A3": 14.2}, "top_over_its_two_ends_eV": {"r²SCAN": [1.28, 1.28]}, "top_over_the_lowest_form_eV": {"r²SCAN": 1.28}}, {"hop": 2, "between_forms": ["C", "A"], "atoms_that_move_A": [["Al", 2.71], ["Al", 2.33]], "Al_at_the_top": {"height_A": 0.0, "neighbours_A": {"Rh": [2.23, 2.24, 2.31, 2.31], "Al": [2.46]}, "next_atom_beyond_those_A": 3.05, "Voronoi_volume_A3": 13.7}, "top_over_its_two_ends_eV": {"r²SCAN": [0.96, 2.95]}, "top_over_the_lowest_form_eV": {"r²SCAN": 2.95}}, {"hop": 3, "between_forms": ["A", "C"], "atoms_that_move_A": [["Al", 2.83], ["Al", 2.25], ["Al", 2.14]], "Al_at_the_top": {"height_A": 1.53, "neighbours_A": {"Rh": [2.26, 2.42, 2.44, 2.47], "Al": [2.63, 2.68, 2.8]}, "next_atom_beyond_those_A": 2.99, "Voronoi_volume_A3": 15.2}, "top_over_its_two_ends_eV": {"r²SCAN": [3.29, 1.3]}, "top_over_the_lowest_form_eV": {"r²SCAN": 3.29}}], "lowest_route_along_[001]": {"hops_in_a_repeat": 1, "repeat_A": {"[001]": 2.98, "[1-30]": 0.0}, "highest_hop": 1, "migration_barrier_eV": {"r²SCAN": 1.28, "PBEsol": 1.29, "RPBE": 1.15}}, "lowest_route_along_[1-30]": {"hops_in_a_repeat": 2, "repeat_A": {"[001]": 2.98, "[1-30]": 9.42}, "highest_hop": 3, "migration_barrier_eV": {"r²SCAN": 3.29, "PBEsol": 3.26, "RPBE": 2.92}}}], "result": {"in the perfect crystal": {"migration_barrier_eV": {"r²SCAN": 0.19, "PBEsol": 0.19, "RPBE": 0.18}}, "along [001]": {"migration_barrier_eV": {"r²SCAN": 1.28, "PBEsol": 1.29, "RPBE": 1.15}}, "along [1-30]": {"migration_barrier_eV": {"r²SCAN": 3.29, "PBEsol": 3.26, "RPBE": 2.92}}, "segregation_energy_eV_negative_if_bound": {"r²SCAN": -7.18, "PBEsol": -6.98, "RPBE": -6.4}, "easiest_top_over_the_lowest_state_in_the_perfect_crystal_eV": {"r²SCAN": -5.9, "PBEsol": -5.7, "RPBE": -5.25}, "easiest_direction_less_the_perfect_crystal_eV": {"r²SCAN": 1.09, "PBEsol": 1.09, "RPBE": 0.97}, "agreement": "The methods agree on the sign. In r²SCAN, PBEsol and RPBE the migration barrier is higher along the boundary. They span 0.12 eV, or 11% of the largest.", "with_the_segregation_energy_counted": {"about": "That difference plus the segregation energy is the change in the activation energy of the flux that this defect carries, while it's dilute and in equilibrium with the perfect crystal. A strongly bound one soon fills its sites, and then gains less. Another defect may carry more.", "easiest_direction_less_the_perfect_crystal_eV": {"r²SCAN": -6.09, "PBEsol": -5.89, "RPBE": -5.43}, "agreement": "The methods agree on the sign. In r²SCAN, PBEsol and RPBE that flux has a lower activation energy along the boundary. They span 0.66 eV, or 11% of the largest."}, "log10_rates": {"about": "The common logarithm of (kT/h) exp(−E/kT), per second, with that migration barrier as E. The prefactor is assumed, and entropies and correlation are left out, so it may be off by a few powers of ten. It's for a defect that is already there.", "at_100_C": {"easiest direction": {"r²SCAN": -4.4, "PBEsol": -4.5, "RPBE": -2.6, "spread": 1.9}, "perfect crystal": {"r²SCAN": 10.3, "PBEsol": 10.3, "RPBE": 10.5, "spread": 0.2}}, "at_400_C": {"easiest direction": {"r²SCAN": 3.6, "PBEsol": 3.5, "RPBE": 4.5, "spread": 1.0}, "perfect crystal": {"r²SCAN": 11.7, "PBEsol": 11.7, "RPBE": 11.8, "spread": 0.1}}}}, "structures": {"of": "the Al interstitial, at the boundary, relaxed in r²SCAN", "cell_A": [[8.9356, 0.0, 0.0], [0.0, 9.419, 0.0], [0.0, 0.0, 25.4271]], "boundary_at_z_A": 12.71, "symbols": "Rh Rh Rh Rh Rh Rh Rh Rh Rh Al Al Al Al Al Al Al Al Al Al Al Al Al Al Al Rh Rh Rh Rh Rh Rh Rh Rh Rh Rh Rh Rh Rh Rh Rh Rh Rh Rh Rh Rh Rh Rh Rh Rh Rh Rh Rh Rh Rh Rh Rh Rh Rh Rh Rh Rh Rh Rh Rh Rh Rh Rh Rh Rh Rh Rh Rh Rh Rh Rh Rh Rh Rh Rh Rh Rh Rh Rh Rh Rh Rh Rh Rh Rh Rh Rh Rh Rh Rh Al Al Al Al Al Al Al Al Al Al Al Al Al Al Al Al Al Al Al Al Al Al Al Al Al Al Al Al Al Al Al Al Al Al Al Al Al Al Al Al Al Al Al Al Al Al Al Al Al Al Al Al Al Al Al Al Al Al Al Al Al Al Al Al", "lowest_form_A": [[0.0, 4.36, 0.0], [0.0, 1.32, 1.29], [0.0, 1.32, 24.13], [2.98, 4.36, 0.0], [2.98, 1.32, 1.29], [2.98, 1.32, 24.13], [5.96, 4.36, 0.0], [5.96, 1.32, 1.29], [5.96, 1.32, 24.13], [1.49, 8.92, 0.0], [1.49, 6.07, 1.3], [1.49, 3.24, 1.94], [1.49, 3.24, 23.49], [1.49, 6.07, 24.12], [4.47, 8.92, 0.0], [4.47, 6.07, 1.3], [4.47, 3.24, 1.94], [4.47, 3.24, 23.49], [4.47, 6.07, 24.12], [7.45, 8.92, 0.0], [7.45, 6.07, 1.3], [7.45, 3.24, 1.94], [7.45, 3.24, 23.49], [7.45, 6.07, 24.12], [0.0, 7.96, 2.06], [0.0, 5.1, 3.04], [0.0, 2.35, 4.0], [0.0, 8.93, 4.93], [-0.0, 6.11, 5.83], [-0.0, 3.29, 6.82], [-0.0, 0.48, 7.72], [-0.02, 7.07, 8.62], [-0.02, 4.29, 9.61], [-0.0, 1.45, 10.61], [-0.04, 8.1, 11.32], [-0.02, 4.99, 12.72], [-0.03, 8.1, 14.11], [0.0, 1.45, 14.82], [-0.01, 4.29, 15.82], [-0.02, 7.07, 16.8], [-0.0, 0.48, 17.71], [0.0, 3.29, 18.61], [-0.0, 6.11, 19.6], [0.0, 8.93, 20.5], [0.0, 2.35, 21.43], [0.0, 5.1, 22.38], [-0.0, 7.96, 23.36], [2.98, 7.96, 2.06], [2.98, 5.1, 3.04], [2.98, 2.35, 4.0], [2.98, 8.93, 4.93], [2.98, 6.11, 5.83], [2.98, 3.29, 6.82], [2.98, 0.48, 7.72], [3.0, 7.07, 8.62], [2.99, 4.29, 9.61], [2.98, 1.45, 10.61], [3.02, 8.1, 11.32], [3.0, 4.99, 12.72], [3.02, 8.1, 14.11], [2.98, 1.45, 14.82], [3.0, 4.29, 15.82], [3.0, 7.07, 16.8], [2.98, 0.48, 17.71], [2.98, 3.29, 18.61], [2.98, 6.11, 19.6], [2.98, 8.93, 20.5], [2.98, 2.35, 21.43], [2.98, 5.1, 22.38], [2.98, 7.96, 23.36], [5.96, 7.96, 2.06], [5.96, 5.1, 3.04], [5.96, 2.35, 4.0], [5.96, 8.94, 4.92], [5.96, 6.1, 5.83], [5.96, 3.3, 6.82], [5.96, 0.48, 7.71], [5.96, 7.06, 8.65], [5.96, 4.3, 9.62], [5.96, 1.45, 10.61], [5.96, 8.09, 11.39], [5.96, 5.03, 12.72], [5.96, 8.09, 14.04], [5.96, 1.45, 14.82], [5.96, 4.3, 15.81], [5.96, 7.06, 16.78], [5.96, 0.48, 17.72], [5.96, 3.3, 18.61], [5.96, 6.1, 19.6], [5.96, 8.93, 20.51], [5.96, 2.35, 21.43], [5.96, 5.1, 22.38], [5.96, 7.96, 23.36], [1.49, 0.44, 3.04], [1.49, 7.06, 3.95], [1.49, 4.2, 4.92], [1.49, 1.42, 5.84], [1.49, 8.0, 6.79], [1.49, 5.19, 7.71], [1.49, 2.35, 8.71], [1.49, 9.0, 9.59], [1.49, 6.97, 12.72], [1.49, 3.34, 11.39], [1.49, 0.5, 12.71], [1.49, 3.34, 14.04], [1.49, 6.13, 15.02], [1.49, 9.0, 15.84], [1.49, 2.35, 16.72], [1.49, 5.2, 17.72], [1.49, 8.0, 18.64], [1.49, 1.42, 19.58], [1.49, 4.2, 20.5], [1.49, 7.06, 21.48], [1.49, 0.44, 22.39], [4.47, 0.44, 3.04], [4.47, 7.06, 3.95], [4.47, 4.2, 4.92], [4.46, 1.42, 5.84], [4.48, 8.0, 6.78], [4.47, 5.2, 7.73], [4.47, 2.34, 8.71], [4.51, 8.99, 9.58], [4.49, 6.15, 10.75], [4.48, 3.32, 11.4], [4.46, 0.45, 12.72], [4.48, 3.32, 14.03], [4.49, 6.15, 14.68], [4.51, 8.99, 15.84], [4.47, 2.35, 16.72], [4.47, 5.2, 17.7], [4.48, 8.0, 18.64], [4.47, 1.42, 19.59], [4.47, 4.2, 20.5], [4.47, 7.06, 21.48], [4.47, 0.44, 22.39], [7.45, 0.44, 3.04], [7.45, 7.06, 3.95], [7.45, 4.2, 4.92], [7.45, 1.42, 5.84], [7.43, 8.0, 6.78], [7.44, 5.2, 7.73], [7.44, 2.34, 8.71], [7.41, 8.99, 9.58], [7.43, 6.15, 10.75], [7.44, 3.32, 11.4], [7.46, 0.45, 12.72], [7.44, 3.32, 14.03], [7.43, 6.15, 14.68], [7.41, 8.99, 15.85], [7.44, 2.35, 16.72], [7.44, 5.2, 17.7], [7.44, 8.0, 18.64], [7.45, 1.42, 19.59], [7.45, 4.2, 20.5], [7.45, 7.06, 21.48], [7.45, 0.44, 22.39], [1.49, 6.13, 10.41]], "top_of_the_easiest_route_A": [[0.0, 4.36, 0.0], [0.0, 1.32, 1.29], [0.0, 1.32, 24.13], [2.98, 4.36, 0.0], [2.98, 1.32, 1.29], [2.98, 1.32, 24.13], [5.96, 4.36, 0.0], [5.96, 1.32, 1.29], [5.96, 1.32, 24.13], [1.49, 8.92, 0.0], [1.49, 6.07, 1.3], [1.49, 3.24, 1.94], [1.49, 3.24, 23.49], [1.49, 6.07, 24.12], [4.47, 8.92, 0.0], [4.47, 6.07, 1.3], [4.47, 3.24, 1.94], [4.47, 3.24, 23.49], [4.47, 6.07, 24.12], [7.45, 8.92, 0.0], [7.45, 6.07, 1.3], [7.45, 3.24, 1.94], [7.45, 3.24, 23.49], [7.45, 6.07, 24.12], [0.0, 7.96, 2.06], [0.0, 5.1, 3.05], [0.0, 2.35, 4.0], [0.0, 8.94, 4.93], [0.0, 6.11, 5.84], [-0.0, 3.3, 6.83], [-0.0, 0.49, 7.73], [-0.0, 7.08, 8.64], [-0.0, 4.28, 9.65], [-0.0, 1.52, 10.66], [0.0, 8.19, 11.3], [0.0, 4.13, 12.71], [0.0, 8.19, 14.13], [0.0, 1.52, 14.77], [0.0, 4.29, 15.77], [0.0, 7.08, 16.78], [0.0, 0.49, 17.7], [0.0, 3.3, 18.6], [0.0, 6.11, 19.59], [0.0, 8.94, 20.5], [0.0, 2.35, 21.42], [0.0, 5.1, 22.38], [-0.0, 7.96, 23.36], [2.98, 7.96, 2.07], [2.98, 5.1, 3.04], [2.98, 2.35, 4.0], [2.98, 8.94, 4.93], [2.97, 6.11, 5.83], [2.98, 3.3, 6.82], [2.98, 0.48, 7.72], [2.99, 7.06, 8.64], [3.01, 4.3, 9.58], [3.02, 1.4, 10.58], [2.96, 8.07, 11.4], [2.94, 5.12, 12.72], [2.97, 8.07, 14.03], [3.02, 1.41, 14.85], [3.01, 4.3, 15.84], [2.99, 7.06, 16.79], [2.99, 0.48, 17.71], [2.98, 3.3, 18.61], [2.98, 6.11, 19.6], [2.98, 8.94, 20.5], [2.98, 2.35, 21.43], [2.98, 5.1, 22.38], [2.98, 7.96, 23.36], [5.96, 7.96, 2.07], [5.96, 5.1, 3.04], [5.96, 2.35, 4.0], [5.96, 8.94, 4.93], [5.96, 6.11, 5.83], [5.96, 3.3, 6.82], [5.95, 0.48, 7.72], [5.95, 7.06, 8.64], [5.93, 4.3, 9.58], [5.91, 1.4, 10.58], [5.97, 8.07, 11.4], [6.0, 5.12, 12.72], [5.98, 8.07, 14.03], [5.92, 1.4, 14.85], [5.93, 4.3, 15.84], [5.95, 7.06, 16.79], [5.95, 0.48, 17.71], [5.96, 3.3, 18.61], [5.96, 6.11, 19.6], [5.96, 8.94, 20.5], [5.96, 2.35, 21.43], [5.96, 5.1, 22.38], [5.96, 7.96, 23.36], [1.49, 0.44, 3.04], [1.49, 7.06, 3.95], [1.49, 4.2, 4.93], [1.49, 1.42, 5.85], [1.49, 8.0, 6.8], [1.47, 5.2, 7.74], [1.49, 2.35, 8.72], [1.52, 9.01, 9.59], [-0.0, 6.38, 12.72], [1.7, 3.26, 11.35], [1.48, 0.46, 12.72], [1.7, 3.26, 14.08], [1.54, 6.18, 14.86], [1.52, 9.01, 15.84], [1.49, 2.35, 16.71], [1.47, 5.2, 17.69], [1.49, 8.0, 18.63], [1.49, 1.42, 19.58], [1.49, 4.2, 20.5], [1.49, 7.06, 21.48], [1.49, 0.44, 22.39], [4.47, 0.44, 3.04], [4.47, 7.06, 3.95], [4.47, 4.2, 4.92], [4.47, 1.42, 5.84], [4.47, 8.0, 6.78], [4.47, 5.21, 7.7], [4.47, 2.34, 8.69], [4.47, 8.91, 9.62], [4.47, 6.17, 10.78], [4.47, 3.36, 11.41], [4.47, 0.47, 12.72], [4.47, 3.36, 14.02], [4.47, 6.17, 14.66], [4.47, 8.92, 15.81], [4.47, 2.34, 16.74], [4.47, 5.21, 17.73], [4.47, 8.0, 18.64], [4.47, 1.42, 19.59], [4.47, 4.2, 20.5], [4.47, 7.06, 21.48], [4.47, 0.44, 22.39], [7.45, 0.44, 3.04], [7.45, 7.06, 3.95], [7.45, 4.2, 4.93], [7.45, 1.42, 5.85], [7.44, 8.0, 6.8], [7.46, 5.2, 7.74], [7.45, 2.35, 8.72], [7.42, 9.01, 9.59], [7.4, 6.18, 10.58], [7.23, 3.26, 11.35], [7.46, 0.46, 12.72], [7.24, 3.26, 14.08], [7.4, 6.18, 14.86], [7.42, 9.01, 15.84], [7.45, 2.35, 16.71], [7.46, 5.2, 17.69], [7.44, 8.0, 18.63], [7.45, 1.42, 19.58], [7.45, 4.2, 20.5], [7.45, 7.06, 21.48], [7.45, 0.44, 22.39], [1.54, 6.18, 10.58]]}, "notes_on_the_results": {"doubts": ["For the Al interstitial, at the boundary: its highest hop along [1-30] moves 3 atoms at once, by 7.2 Å in all, in a cell only 8.9 Å wide, so its barrier may depend on that width."]}, "run_times": ["search for forms and paths on the learned potential PET-MAD (157 atoms): 1,456 s on 16 vCPUs (AMD EPYC).", "r²SCAN relaxations of forms, paths and saddles in the DFT code, 26 runs (129 to 157 atoms): 114 to 5,544 s each on 8 vCPUs (AMD EPYC, Intel Xeon).", "search for forms and paths on the learned potential PET-MAD, 13 runs (129 to 157 atoms): 3 to 2,689 s each on 8 vCPUs (AMD EPYC, Intel Xeon).", "r²SCAN single point, with a search for lower electronic states, in the DFT code, 11 runs (128 to 157 atoms): 207 to 1,253 s each on 16 vCPUs (AMD EPYC, Intel Xeon).", "PBEsol stresses of the perfect crystal, for its lattice, in the DFT code (2 atoms): 10 s on 16 vCPUs (AMD EPYC).", "PBEsol single point, with a search for lower electronic states, in the DFT code, 4 runs (128 to 157 atoms): 87 to 1,066 s each on 16 vCPUs (AMD EPYC, Intel Xeon).", "RPBE stresses of the perfect crystal, for its lattice, in the DFT code (2 atoms): 8 s on 16 vCPUs (AMD EPYC).", "RPBE single point, with a search for lower electronic states, in the DFT code, 4 runs (128 to 157 atoms): 80 to 301 s each on 16 vCPUs (AMD EPYC, Intel Xeon).", "r²SCAN single point, with a search for lower electronic states, in the DFT code, 4 runs (129 to 156 atoms): 26 to 38 s each on one H200.", "PBEsol single point, with a search for lower electronic states, in the DFT code, 4 runs (129 to 156 atoms): 15 to 18 s each on one H200.", "RPBE single point, with a search for lower electronic states, in the DFT code, 4 runs (129 to 156 atoms): 16 to 21 s each on one H200.", "r²SCAN relaxation (129 atoms): 269 s on 8 vCPUs (AMD EPYC).", "r²SCAN single point, with a search for lower electronic states, in the DFT code, 3 runs (129 to 433 atoms): 38 to 133 s each on one H100.", "r²SCAN relaxation (433 atoms): 16 s on one H100."]}